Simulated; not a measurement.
{"property": "local vibrational modes of a defect", "host": "diamond", "formula": "C", "defect": "Be on a site of C paired with an interstitial H", "symbol": "Be_C–H_i", "charge": "-1", "space_group_of_the_host": "Fd-3m", "series": ["Local modes of an interstitial H paired with another defect, in diamond", "Local modes of Be_C–H_i in diamond, by charge", "Local modes of Be_C–H_i(-1) across hosts"], "method": "Every value is calculated by DFT, and not measured, in the plane-wave PAW program VASP 6.6.1, and is in the meta-GGA r²SCAN unless it's under another method's name. The cell has 96 sites, on the lattice of r²SCAN in our DFT code, with one mean-value k-point, a cutoff of 500 eV and the PAW files Be, C_GW_new and H_GW. Its charge has a uniform background, and its forces no correction for that. Each run began with a rough one in PBEsol, from neutral atoms, whose mismatch in charge can set off a BRMIX warning there. The form and spin that it starts from were the lowest at this charge in HSE06, in a search of many sites, shapes and spins in our DFT code, on an earlier build, in which this charge is stable for some Fermi levels. That leaves out states whose carrier spreads into the host's bands. Such a search misses a lower form in about 4% of cases. r²SCAN relaxed that start, and moved each light atom (H#1 and Be#2) by ±0.02 Å along three axes. The other force constants began as the perfect supercell's in r²SCAN, with guessed springs for new bonds. Those that a local mode needs were then calculated, by further moves along it, until at least 95% of it lay along calculated moves. That analysis is by our own code. To compare methods, the screened hybrid HSE06 and the GGAs PBEsol and RPBE were each set to relax the defect in that cell, and to move it there along the highest of those modes, up to three (only the highest of a degenerate set), allowing for a small change in their shape. All keep that one lattice. Each method's own would change its values. There is no dispersion term, spin–orbit coupling, temperature or zero-point expansion of the lattice.", "lab_check": "For modes of H, r²SCAN passed a check against 43 measured lines, mostly stretches, in Si, Ge, III–V and II–VI compounds and oxides. Taking the anharmonic fundamental where one is given, it was 3.3% off on average and 12% at worst, and its changes between defects in one host were 15% off, with the right sign in all 61 that were over 3%. Ten of those stretches have only a harmonic value, which was 5% too high on average. With the same anharmonic shifts, HSE06 was about 4% off (mostly too high), PBEsol 6% (mostly too low) and RPBE 3%. For modes of heavier atoms, r²SCAN passed a check against 45 measured lines in semiconductors, with none in an oxide. It found no mode for one. Its harmonic values of the rest were 2.0% off on average and 9% at worst, and its changes between defects in one host were 8% off, with the right sign in 269 of the 270 that were over 3%. HSE06 was about 2% off, and PBEsol and RPBE 3 to 4% too low. Over both H and heavier atoms, 45 isotope shifts were 4.6% off. Most of the measured lines were read in abstracts, reviews and tables, and no mode in a gap of the host's bands was among them.", "known_error": "In 95 defects in oxides, nitrides and other crystals with wide gaps, a cell of about twice this size changed local modes by 0.5% on average and 2.6% at most, but for one that relaxed otherwise. A 2×2×2 k-mesh changed those of about 120 defects by 0.2% on average and 3% at most. Harder PAW files at 950 eV changed 115 defects' modes by 0.5% on average and 7% at most. Moving every atom changed three defects' by at most 0.2%. A mode near a band's edge can count as local in one cell and not in another, and one can be missed if it's weakly localised, above all in a gap, or if it lies mostly on a displaced neighbour. Under 1,000 cm⁻¹ HSE06's values, which come from its forces, are now and then rough. ", "definitions": "A local mode here lies outside the perfect crystal's phonon bands (over 1% above their top, or in a gap and 2.5% clear of them), and has at least 30% of its kinetic energy on the light atoms and their neighbours. The defect's other atoms may have modes of their own, which are given apart, and only where they were calculated and lie over 2% above the bands. The point group is that of the atoms within about 3 Å of the defect, to 0.05 Å. Modes that it makes degenerate are given as one, at their mean, since the cell's shape and its k-points can split them, and can lower the point group too. Wavenumbers are harmonic unless they're called anharmonic, and are for each element's commonest isotope. Whether a mode shows in infrared absorption or Raman scattering isn't calculated. A light atom's force constants and own wavenumbers are with every other atom held, along its three principal axes, and aren't lines of a spectrum. Its quartiles are those of the wavenumbers among which its kinetic energy along that axis is shared once all atoms move. Inside the host's bands these are rough, since they rest mostly on the perfect crystal's force constants, and are no sharp lines. A small v is a vacancy.", "structure_in_r²SCAN": {"shape": "One H lies between the sites, with 1 C at 1.12 Å and 1 Be at 1.22 Å. One Be lies on a 4-fold site of C, with 1 H at 1.22 Å and 4 C at 1.58 to 1.87 Å. Those two atoms are 1.22 Å apart.", "point_group": "Cs", "atoms_Å": {"H#1": "0.000 0.000 0.000", "Be#2": "0.236 -0.229 1.173", "C#3": "-0.795 0.794 -0.004", "C#4": "1.106 -1.110 0.041", "C#5": "1.126 0.817 1.960", "C#6": "-0.812 -1.121 1.954"}, "largest_force_left_eV/Å": 0.009}, "electrons_in_r²SCAN": {"net_spin_μB": 0, "least_gap_within_one_spin_at_the_k_point_eV": 4.8, "energies_of_other_net_spins_above_it_unrelaxed_eV": {"2 μB": 4.82}}, "top_of_the_host's_phonon_bands_in_r²SCAN": "1349 cm⁻¹, from the force constants of a perfect cell of 216 sites.", "local_modes": [{"r²SCAN_wavenumber_cm⁻¹": 2855, "degeneracy": 1, "lies": "112% above the host's phonon bands", "shares_of_its_kinetic_energy": {"H#1": 0.93, "Be#2": 0.04}, "moves_for_a_longest_of_1": {"H#1": "-0.39 0.38 -0.84", "Be#2": "0.00 0.00 0.07"}, "changes_of_bonds_with_those_moves": {"H#1–C#3": -0.59, "H#1–Be#2": 1.02}, "direction_of_H#1's_move": "21° from a ⟨111⟩ direction", "isotopes_in_r²SCAN": [{"change": "D in place of H at H#1", "wavenumber_cm⁻¹": 2093, "shift_cm⁻¹": -761.9, "ratio_of_H's_to_D's": 1.364}], "by_method_cm⁻¹": {"r²SCAN": 2855, "HSE06": 2866, "PBEsol": 2694, "RPBE": 2737}, "methods'_range_as_%_of_their_mean": 6.1}, {"r²SCAN_wavenumber_cm⁻¹": 2085, "degeneracy": 1, "lies": "55% above the host's phonon bands", "shares_of_its_kinetic_energy": {"H#1": 0.81, "C#3": 0.13, "Be#2": 0.05}, "moves_for_a_longest_of_1": {"H#1": "0.58 -0.59 -0.56", "Be#2": "0.04 -0.04 0.06", "C#3": "-0.08 0.08 -0.01"}, "changes_of_bonds_with_those_moves": {"H#1–C#3": 0.94, "H#1–Be#2": 0.39, "Be#2–C#3": 0.17}, "direction_of_H#1's_move": "1° from a ⟨111⟩ direction", "isotopes_in_r²SCAN": [{"change": "D in place of H at H#1", "wavenumber_cm⁻¹": 1628, "shift_cm⁻¹": -457.4, "ratio_of_H's_to_D's": 1.281}, {"change": "¹³C in place of ¹²C at C#3", "wavenumber_cm⁻¹": 2075, "shift_cm⁻¹": -10.6}], "by_method_cm⁻¹": {"r²SCAN": 2085, "HSE06": 2094, "PBEsol": 1655, "RPBE": 1881}, "methods'_range_as_%_of_their_mean": 22.8}, {"r²SCAN_wavenumber_cm⁻¹": 1410, "degeneracy": 1, "lies": "5% above the host's phonon bands", "shares_of_its_kinetic_energy": {"Be#2": 0.41, "C#5": 0.19, "C#6": 0.19, "H#1": 0.06}, "moves_for_a_longest_of_1": {"H#1": "-0.70 -0.71 -0.01", "Be#2": "-0.64 -0.64 -0.01", "C#4": "0.04 0.04 0.01", "C#5": "0.30 0.38 0.23", "C#6": "0.39 0.29 -0.21"}, "changes_of_bonds_with_those_moves": {"Be#2–C#6": -1.31, "Be#2–C#5": 1.33}, "direction_of_Be#2's_move": "1° from a ⟨110⟩ direction", "isotopes_in_r²SCAN": [{"change": "D in place of H at H#1", "wavenumber_cm⁻¹": 1398, "shift_cm⁻¹": -11.8, "ratio_of_H's_to_D's": 1.008}], "by_method_cm⁻¹": {"r²SCAN": 1410, "HSE06": 1415, "PBEsol": 1378, "RPBE": 1393}, "methods'_range_as_%_of_their_mean": 2.6}], "light_atoms_in_r²SCAN": [{"atom": "H#1", "neighbours_Å": {"C#3": 1.124, "Be#2": 1.219}, "angle_between_them_°": 106, "principal_axes": [{"axis": "0.38 -0.37 0.84", "force_constant_eV/Å²": 28.4, "own_wavenumber_cm⁻¹": 2768, "quartiles_cm⁻¹": [2850, 2850, 2850]}, {"axis": "-0.59 0.60 0.54", "force_constant_eV/Å²": 13.5, "own_wavenumber_cm⁻¹": 1907, "quartiles_cm⁻¹": [2090, 2090, 2090]}, {"axis": "0.71 0.71 -0.01", "force_constant_eV/Å²": 3.56, "own_wavenumber_cm⁻¹": 980, "quartiles_cm⁻¹": [780, 960, 1050]}], "harmonic_zero_point_energy_saved_by_D_meV": 99}, {"atom": "Be#2", "neighbours_Å": {"H#1": 1.219, "C#6": 1.582, "C#5": 1.582, "C#4": 1.678, "C#3": 1.87}, "principal_axes": [{"axis": "0.01 0.16 0.99", "force_constant_eV/Å²": 41.9, "own_wavenumber_cm⁻¹": 1125, "quartiles_cm⁻¹": [690, 910, 1200]}, {"axis": "0.72 0.69 -0.12", "force_constant_eV/Å²": 40.3, "own_wavenumber_cm⁻¹": 1103, "quartiles_cm⁻¹": [660, 1140, 1410]}, {"axis": "-0.70 0.71 -0.11", "force_constant_eV/Å²": 15.8, "own_wavenumber_cm⁻¹": 690, "quartiles_cm⁻¹": [440, 480, 590]}]}], "bonds_by_method_Å": {"H#1–C#3": {"r²SCAN": 1.124, "HSE06": 1.124, "PBEsol": 1.208, "RPBE": 1.164}, "Be#2–H#1": {"r²SCAN": 1.219, "HSE06": 1.221, "PBEsol": 1.221, "RPBE": 1.219}}, "host_crystal": {"primitive_cell_Å": ["0.0000 1.7799 -1.7799", "-1.7799 -1.7799 0.0000", "0.0000 1.7799 1.7799"], "supercell_matrices": {"96 sites": [[2, 4, 4], [0, 4, 1], [-2, 0, 3]]}}, "run_times": ["r²SCAN relaxation, force constants and local modes, in VASP, in the small cell (97 atoms): 863 s on 16 vCPUs (AMD EPYC).", "HSE06 relaxation and displacements, in VASP, in the small cell (97 atoms): 1,253 s on 16 vCPUs (Intel Xeon).", "PBEsol relaxation and displacements, in VASP, in the small cell (97 atoms): 276 s on 16 vCPUs (Intel Xeon).", "RPBE relaxation and displacements, in VASP, in the small cell (97 atoms): 357 s on 16 vCPUs (AMD EPYC).", "r²SCAN single point at another spin, in VASP, in the small cell (97 atoms): 111 s on 16 vCPUs (AMD EPYC)."]}